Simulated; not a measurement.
{"property": "nucleation of a metal on a surface: a small cluster, flat against heaped", "metal": "Al", "atoms": 2, "substrate": "bare TiN(111), ending in Ti", "series": ["Al clusters on bare TiN(111), ending in Ti, by the number of atoms", "Clusters of 2 atoms on bare TiN(111), ending in Ti, by the metal", "Clusters of 2 Al atoms, by the substrate"], "slab": "The slab was cut from the bulk crystal, with 7 atomic layers, of which 4 are Ti. The lowest 3 are held at the bulk's places. A held layer of O covers its back. Its cell has 96 atoms. This slab's lowest state is magnetic in r²SCAN+rVV10, and more weakly so in RPBE, which wasn't checked against a measurement.", "method": "Plane-wave PAW DFT, with a dipole correction, a 3×3 k-mesh and 0.15 eV of Gaussian smearing, from which the energies are extrapolated to none. PBEsol (cutoff 510 eV) chose the structures. r²SCAN+rVV10 (570 eV) and RPBE (510 eV) relaxed those again wherever they give a value, with no wider search. All are on r²SCAN+rVV10's lattice. In the DFT code each final energy had a search for lower electronic states with collinear spins, which doesn't try every magnetic order. There is no spin–orbit, zero-point or thermal term, and no vibrations were calculated. The free atom is in each method's lowest state, which needn't be the real atom's.", "search": "The learned potentials PET-MAD-S v1.6.0 and PET-OMat-S v1.0.0 (with D3) and a third one relaxed 350 random, grown and altered starts, and any that split or came within 4.3 Å of its periodic image was dropped. PBEsol at 450 eV on a 2×2 k-mesh shifted off Γ began to relax 11 of their low structures, and went on with 5, of which 2 had the full settings. A potential also chose some of the relaxations' steps, but every structure here ends on DFT's own forces (at most 0.06 eV/Å, or 0.08 in the other relaxed methods).", "definitions": "A cluster is heaped if an atom sits on top of others, or stands over 1.2 Å above one and clearly further from the slab, so an upright one counts. Any other is called flat, and can be tilted, puckered or even three-dimensional. Either may be a saddle. One under which a bond of the slab has parted counts apart, as reacted. Reactions, alloying and defects weren't searched for. But for their difference, the energies are of the lower of flat and heaped, and a positive binding is a gain.", "known_errors": "This method missed our own marks against measurements. In r²SCAN+rVV10, dimers' binding on metals had a median error of 47% (0.09 eV; always guessing the measured median gives 34%), too strong in 6 of 14, with the right sign in 10 of 11 changes over 0.1 eV. Lone atoms' binding, nearly all on metals, had a median error of 26% (0.53 eV; always guessing the measured median gives 15%), too strong in 21 of 26, with the right sign in 48 of 62 changes over 0.1 eV. Whether the flat cluster of six is the lower gave the observed wetting in 50 of 59 pairs, and wrongly said 'wets' in 9 and 'does not wet' in 0, while guessing that metals alone are wetted gets 50. No nitride, silica or passivated face was among these. A search of twice the effort from another seed, on 25 random pairs of this sort, ended over 0.1 eV lower for 8 of 129 structures and as much higher for 1 (by at most 1.2 eV, or 11% of that one's binding against free atoms). It found 6 forms that the first hadn't, and missed 3. With a denser mesh (and a metal one layer thicker) or a wider sheet, the binding per atom of 12 clusters of four against free atoms moved by at most 0.09 eV (2%). Heaped less flat moved by at most 0.11 eV (10% of its mean size), but for one case whose new search missed the lowest heap, by 2.0 eV.", "doubts": ["Some of these results are doubtful; see the notes after them."], "energies_eV": {"binding per atom, against lone adatoms": {"PBEsol": 0.2, "r²SCAN+rVV10": 0.18, "RPBE": 0.17}, "binding of the last atom, against a lone adatom": {"PBEsol": 0.39, "r²SCAN+rVV10": 0.35, "RPBE": 0.34}, "energy per atom over the bulk metal": {"PBEsol": -0.25, "r²SCAN+rVV10": -0.25, "RPBE": -0.24}, "binding per atom, against free atoms": {"PBEsol": 4.05, "r²SCAN+rVV10": 3.99, "RPBE": 3.4}}, "agreement_on_the_sign": {"binding per atom, against lone adatoms": "all 3 methods agree"}, "forms_not_found": {"heaped": "Of the heaped structures that PBEsol followed, 3 became flat."}, "structures_in_PBEsol": {"surface_cell_ang": [[10.35, 0.0], [-5.17, 8.96]], "flat": {"shape": "a line", "raised_atoms": 0, "distances_between_neighbours_ang": [2.57], "each_atom's_nearest_in_the_slab_ang": ["Ti 2.56, Ti 2.81, Ti 2.82", "Ti 2.54, Ti 2.87, Ti 2.87"], "heights_over_the_clean_slab's_highest_atom_but_H_ang": [2.09, 2.11], "largest_move_of_a_slab_atom_but_H_ang": 0.11, "bader_charge_e": -0.84, "atoms'_Hirshfeld_moments_muB": [0.0, 0.0], "moment_of_the_cell_muB": 3.7, "work_function_eV": 4.43, "binding_within_the_cluster_lifted_off_and_frozen_eV": 1.8, "binding_of_that_frozen_cluster_to_the_slab_eV": 6.31, "distance_to_its_periodic_image_ang": 7.8, "atoms_from_its_middle_ang": ["Al 0.64 1.11 -0.01", "Al -0.64 -1.11 0.01"], "nearest_slab_atoms_ang": ["Ti -1.27 -2.19 -2.21", "Ti 1.32 2.28 -2.18", "Ti 1.29 -0.69 -2.07", "Ti -1.25 0.77 -2.07", "N -0.41 -0.70 -3.24"]}}, "lone_adatom": {"binding_against_the_free_atom_eV": {"PBEsol": 3.86, "r²SCAN+rVV10": 3.81, "RPBE": 3.23}, "in_PBEsol": {"each_atom's_nearest_in_the_slab_ang": ["Ti 2.64, Ti 2.65, Ti 2.65"], "heights_over_the_clean_slab's_highest_atom_but_H_ang": [2.01], "largest_move_of_a_slab_atom_but_H_ang": 0.04, "bader_charge_e": -0.49, "atoms'_Hirshfeld_moments_muB": [0.0], "moment_of_the_cell_muB": 5.2, "work_function_eV": 4.43}}, "free_atom's_unpaired_electrons": {"PBEsol": 1.0, "r²SCAN+rVV10": 1.0, "RPBE": 1.0}, "bulk_metal_cohesive_energy_eV": {"PBEsol": 3.81, "r²SCAN+rVV10": 3.74, "RPBE": 3.16}, "clean_slab_in_PBEsol": {"work_function_eV": 4.6}, "notes_on_the_results": {"doubts": ["The program questioned the state or energy of the lone adatom in RPBE (unconfirmed_state), the flat cluster in PBEsol (unconfirmed_state) and the flat cluster in RPBE (unconfirmed_state).", "The clean slab is magnetic in PBEsol, r²SCAN+rVV10 and RPBE, which may be an artefact, and the energies there include whatever of that magnetism the metal quenches."]}, "run_times": ["relaxations with a learned potential, and not DFT, 5 runs (97 to 98 atoms): 1 to 10 s each on one shared H100.", "search for a cluster's structures on the learned potential PET-MAD-S v1.6.0, 2 runs (97 to 98 atoms): 82 to 258 s each on 8 vCPUs (Intel Xeon).", "search for a cluster's structures on the learned potential PET-OMat-S v1.0.0, 2 runs (97 to 98 atoms): 164 to 574 s each on 8 vCPUs (AMD EPYC).", "PBEsol points of a first look at a cluster, in the DFT code, 6 runs (97 to 98 atoms): 64 to 126 s each on 16 vCPUs (AMD EPYC, Intel Xeon).", "PBEsol points of a first look at a cluster (first steps chosen on PET-MAD-S v1.6.0, corrected to them), in the DFT code, 4 runs (97 to 98 atoms): 113 to 215 s each on 16 vCPUs (AMD EPYC).", "PBEsol points of a first look at a cluster (first steps chosen on PET-OMat-S v1.0.0, corrected to them), in the DFT code, 9 runs (97 to 98 atoms): 103 to 153 s each on 16 vCPUs (AMD EPYC).", "PBEsol points that relax a cluster (first steps chosen on PET-MAD-S v1.6.0, corrected to them), in the DFT code (98 atoms): 94 s on 16 vCPUs (AMD EPYC).", "PBEsol points that relax a cluster, in the DFT code, 3 runs (98 atoms): 81 to 119 s each on 16 vCPUs (AMD EPYC).", "PBEsol points that relax a cluster (first steps chosen on PET-OMat-S v1.0.0, corrected to them), in the DFT code, 5 runs (97 to 98 atoms): 162 to 535 s each on 16 vCPUs (AMD EPYC).", "PBEsol points that relax a cluster, with the search for lower states (first steps chosen on PET-MAD-S v1.6.0, corrected to them), in the DFT code (98 atoms): 820 s on 32 vCPUs (Intel Xeon).", "PBEsol points that relax a cluster, with the search for lower states, in the DFT code (98 atoms): 909 s on 32 vCPUs (AMD EPYC).", "r²SCAN+rVV10 points that relax a cluster, with the search for lower states, in the DFT code (98 atoms): 1,470 s on 32 vCPUs (AMD EPYC).", "RPBE points that relax a cluster, with the search for lower states, in the DFT code (98 atoms): 969 s on 32 vCPUs (Intel Xeon).", "PBEsol single points of a cluster lifted off its slab, with the search for lower states, in the DFT code (2 atoms): 24 s on 8 vCPUs (AMD EPYC).", "r²SCAN+rVV10 relaxation of a clean slab (96 atoms): 1,530 s on 16 vCPUs (AMD EPYC).", "PBEsol relaxation of a clean slab, 2 runs (96 atoms): 63 to 603 s each on 16 vCPUs (AMD EPYC).", "test of whether clusters break a slab's bonds, on the learned potential PET-MAD-S v1.6.0 (100 atoms): 111 s on 4 vCPUs (AMD EPYC).", "test of whether clusters break a slab's bonds, on the learned potential PET-OMat-S v1.0.0 (100 atoms): 145 s on 4 vCPUs (AMD EPYC).", "drawing of a cluster's random starts, 14 runs (97 to 102 atoms): 2 to 3 s each on 4 vCPUs (AMD EPYC).", "PBEsol points that relax a cluster, with the search for lower states (first steps chosen on PET-OMat-S v1.0.0, corrected to them), in the DFT code (97 atoms): 636 s on 32 vCPUs (Intel Xeon).", "r²SCAN+rVV10 points that relax a cluster, with the search for lower states (first steps chosen on PET-OMat-S v1.0.0, corrected to them), in the DFT code (97 atoms): 1,139 s on 32 vCPUs (Intel Xeon).", "RPBE relaxation of a clean slab, 2 runs (96 atoms): 60 to 536 s each on 16 vCPUs (AMD EPYC).", "RPBE points that relax a cluster, with the search for lower states (first steps chosen on PET-OMat-S v1.0.0, corrected to them), in the DFT code (97 atoms): 635 s on 32 vCPUs (Intel Xeon).", "PBEsol single point of a clean slab, with the search for lower states, in the DFT code (96 atoms): 667 s on 16 vCPUs (AMD EPYC).", "PBEsol states of a free atom in the DFT code (1 atoms): 78 s on 8 vCPUs (AMD EPYC).", "PBEsol relaxation of a bulk metal in the DFT code (1 atoms): 6 s on 8 vCPUs (AMD EPYC).", "r²SCAN+rVV10 single point of a clean slab, with the search for lower states, in the DFT code (96 atoms): 1,490 s on 16 vCPUs (AMD EPYC).", "r²SCAN+rVV10 states of a free atom in the DFT code (1 atoms): 332 s on 8 vCPUs (AMD EPYC).", "r²SCAN+rVV10 relaxation of a bulk metal in the DFT code (1 atoms): 8 s on 8 vCPUs (AMD EPYC).", "RPBE single point of a clean slab, with the search for lower states, in the DFT code (96 atoms): 552 s on 16 vCPUs (AMD EPYC).", "RPBE states of a free atom in the DFT code (1 atoms): 42 s on 8 vCPUs (AMD EPYC).", "RPBE relaxation of a bulk metal in the DFT code (1 atoms): 9 s on 8 vCPUs (AMD EPYC)."]}